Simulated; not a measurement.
{"material": "Pm-3m ScRh₃(111) on P-3m1 HfS₂(0001)", "family": "metals on semiconductors and insulators", "design": {"substrate": "HfS2", "film": "ScRh3", "fit": 1}, "method": "One abrupt interface between two stoichiometric slabs in vacuum, at 0 K, with the film strained to the substrate. Each crystal was relaxed beforehand in r²SCAN+rVV10 in VASP. The learned potential PET-MAD ranked its faces and endings, and with D3 chose the arrangement, and but for a ferromagnet set the film's thinning and inner displacements and each slab's far face, which DFT holds as they are. r²SCAN+rVV10 in our DFT code (PAW, 480 eV, dipole correction) relaxed up to 6 Å on each side of the interface, and the same atoms of each slab alone, for up to three pairs of endings. The values are those of the pair with the highest work of separation less what its two cuts cost in the potential. Band edges are those of the unstrained bulk crystals in HSE06, plus any spin–orbit shift from r²SCAN in VASP, lined up by the atoms' potentials in each slab's middle, and followed to the interface along any field there.", "check_against_measurements": {"summary": "The barriers were compared with published measurements on 249 pairs, whatever face was measured and with a pair's two barriers related by its measured gap, and were 0.45 eV off for electrons and 0.53 for holes (root mean square), with the largest misses on wide gaps. Their differences between two substrates under one metal beat predicting none, though for electrons only narrowly without the gaps of over 5 eV, but those between two metals on one substrate didn't: they were 0.44 eV off against 0.38, though 70% of those measured at 0.2 eV or more had the right sign. The works were compared with those of 62 pairs, mostly from liquid drops on ceramics or glass and then raised by 28% (the median by which the solid metals' calculated surface energies exceed their liquids' measured surface tensions), and were 0.76 J/m² too high on average, most of all on nitrides, SiC and diamond, and their differences were worse than predicting none (1.04 against 0.54 J/m²). The dipole is unchecked. Where two metals' barriers were calculated to differ by 0.65 eV or more, the measured difference was typically a third of that, so a ranking of metals is the calculation's, and may not hold in real contacts. The 25 electron barriers that were calculated at 0.6 eV or less, with 1.5 eV or more for holes, were 0.5 eV too low on average. About a fifth of the library was added after this comparison: most of its magnets, ordered alloys and semimetals, every crystal of over 24 atoms, and those with Pr, Nd or a noble gas. Eleven electron barriers with those metals, seven of them Cr's, were then 0.77 eV off, or 0.43 without Cr on BN, which was 2.2 eV too low. Three more were stopped unfinished.", "properties": {"electron barrier": {"bar": "missed, with an error in a change of substrate of 0.63 eV, against a bar of 0.40 and 1.31 for predicting no change", "least_change_taken_as_resolved": "0.65 eV"}, "hole barrier": {"bar": "missed, with an error in a change of substrate of 0.80 eV, against a bar of 0.40 and 1.71 for predicting no change", "least_change_taken_as_resolved": "0.8 eV"}}, "failed": {"a barrier's change between two metals on one substrate": "an error of 0.44 eV, against a bar of 0.40 and 0.38 for predicting no change", "work of separation": "an error in a change of 1.04 J/m², against a bar of 0.45 and 0.54 for predicting no change"}}, "known_limit": "Against measurements of liquid metals on crystals with a gap, this method's works of separation did worse than predicting no change. They are those of ideal, clean faces, and can be many times the measured ones, above all on diamond, SiC and nitrides.", "warnings": ["Nothing tests whether the two crystals would react, or whether this interface could be grown. Other faces, endings or oxygen contents can give very different values."], "caution": "Some of these results are doubtful; see the notes after them.", "substrate": {"formula": "HfS2", "space_group": "P-3m1", "lattice_lengths_A": [3.63, 3.63, 5.885], "face": "(0001)", "cells_in_the_ending": 1, "outer_planes_before_relaxing": "S, Hf at 1.4 Å, S at 2.9 Å", "hse06_gap_eV": 1.85, "spin_orbit_coupling_included": true, "bare_ionisation_energy_eV": 6.81, "bare_electron_affinity_eV": 4.96}, "film": {"formula": "ScRh3", "space_group": "Pm-3m", "lattice_lengths_A": [3.891, 3.891, 3.891], "face": "(111)", "cells_in_the_ending": 1, "outer_planes_before_relaxing": "ScRh₃, ScRh₃ at 2.2 Å", "bare_work_function_eV": 4.31}, "fit": "3 cells of ScRh₃(111) on 7 of HfS₂(0001), with [11-2] along [5-4-10], in 79.9 Å² and 156 atoms; the film is strained by +0.8% and +0.8% in the plane and −0.3% along its normal", "values": {"electron_barrier_eV": 0.26, "hole_barrier_eV": 1.58, "work_of_separation_J_per_m2": 1.58, "shortest_distance_across_A": 2.29, "interface_dipole_eV": -0.91}, "standard_errors": {"electron_barrier_eV": 0.2, "hole_barrier_eV": 0.2}, "definitions": {"electron_barrier_eV": "The substrate's conduction edge less the Fermi level.", "hole_barrier_eV": "The Fermi level less the substrate's valence edge.", "work_of_separation_J_per_m2": "The energy to part the interface into two relaxed slabs, with the film still strained.", "shortest_distance_across_A": "The shortest distance between an atom of the substrate and one of the film.", "interface_dipole_eV": "How far joining raises the film's levels against the substrate's, from where a common vacuum level puts them.", "standard_errors": "Rough allowances for tied endings, a field in a slab or charge in r²SCAN's bands. They aren't statistical, and leave out the method's own error."}, "search": ["the learned potential PET-MAD, with D3's dispersion, relaxed 32 placings, and has a work of separation of 1.85 J/m² for this one", "HfS₂ ends, before relaxing and in one cell of its face, in S, Hf at 1.4 Å, S at 2.9 Å", "ScRh₃ ends, before relaxing and in one cell of its face, in ScRh₃, ScRh₃ at 2.2 Å"], "other_endings": [], "bonding": "shortest distance across 2.29 Å (Rh–S, the film's atom first); contacts within 1.17 times their covalent radii and 0.7 Å of both atoms' shortest: Rh–S 13.8 per nm² at 2.29–2.83 Å, Sc–S 7.5 per nm² at 2.49–2.99 Å", "structure": {"cell_A": [[-1.815, 9.431, 0.0], [-7.26, -6.287, 0.0], [0.0, 0.0, 48.0]], "symbols": "S Hf S S Hf S S Hf S S Hf S S Hf S S Hf S S Hf S S Hf S S Hf S S Hf S S Hf S S Hf S S Hf S S Hf S S Hf S S Hf S S Hf S S Hf S S Hf S S Hf S S Hf S S Hf S S Hf S S Hf S S Hf S S Hf S S Hf S S Hf S Sc Rh Rh Rh Sc Rh Rh Rh Sc Rh Rh Rh Sc Rh Rh Rh Sc Rh Rh Rh Sc Rh Rh Rh Sc Rh Rh Rh Sc Rh Rh Rh Sc Rh Rh Rh Sc Rh Rh Rh Sc Rh Rh Rh Sc Rh Rh Rh Sc Rh Rh Rh Sc Rh Rh Rh Sc Rh Rh Rh Sc Rh Rh Rh Sc Rh Rh Rh Sc Rh Rh Rh", "substrate_atoms": 84, "positions_from_the_learned_potential_A": [[-3.63, -2.1, 7.16], [-5.45, -3.16, 8.6], [-5.45, -1.06, 10.03], [-3.63, -2.1, 13.04], [-5.44, -3.14, 14.48], [-5.44, -1.05, 15.92], [-3.63, -2.1, 18.93], [-5.44, -3.14, 20.37], [-5.44, -1.05, 21.8], [-3.73, -2.11, 24.76], [-5.48, -3.12, 26.32], [-5.45, -0.99, 27.71], [-5.45, 1.04, 7.16], [-7.27, -0.01, 8.6], [-7.26, 2.09, 10.03], [-5.44, 1.05, 13.04], [-7.26, 0.0, 14.48], [-7.26, 2.1, 15.92], [-5.44, 1.05, 18.93], [-7.26, 0.0, 20.37], [-7.26, 2.1, 21.8], [-5.49, 1.03, 24.73], [-7.27, -0.03, 26.22], [-7.25, 2.1, 27.68], [-1.82, 1.04, 7.16], [-3.64, -0.01, 8.6], [-3.63, 2.09, 10.03], [-1.81, 1.05, 13.04], [-3.63, 0.0, 14.48], [-3.63, 2.1, 15.92], [-1.81, 1.05, 18.93], [-3.63, 0.0, 20.37], [-3.63, 2.1, 21.8], [-1.84, 1.1, 24.78], [-3.69, 0.03, 26.13], [-3.71, 2.14, 27.71], [-3.63, 4.18, 7.16], [-5.45, 3.13, 8.6], [-5.45, 5.23, 10.03], [-3.63, 4.19, 13.04], [-5.44, 3.14, 14.48], [-5.44, 5.24, 15.92], [-3.63, 4.19, 18.93], [-5.44, 3.14, 20.37], [-5.44, 5.24, 21.8], [-3.6, 4.1, 24.73], [-5.47, 3.14, 26.12], [-5.42, 5.18, 27.66], [-7.26, 4.18, 7.16], [-1.82, 9.42, 8.6], [-7.26, -4.2, 10.03], [-7.26, 4.19, 13.04], [0.0, 0.0, 14.48], [-7.26, -4.19, 15.92], [-7.26, 4.19, 18.93], [0.0, 0.0, 20.37], [-7.26, -4.19, 21.8], [-7.25, 4.27, 24.76], [-9.05, 3.16, 26.08], [-7.26, -4.28, 27.73], [-7.26, -2.1, 7.16], [-1.82, 3.13, 8.6], [-1.82, 5.23, 10.03], [-7.26, -2.1, 13.04], [-1.81, 3.14, 14.48], [-1.81, 5.24, 15.92], [-7.26, -2.1, 18.93], [-1.81, 3.14, 20.37], [-1.81, 5.24, 21.8], [-7.28, -2.13, 24.84], [-1.81, 3.14, 26.31], [-1.89, 5.31, 27.65], [-1.82, 7.33, 7.16], [-3.64, 6.27, 8.6], [-1.82, -1.06, 10.03], [-1.81, 7.33, 13.04], [-3.63, 6.29, 14.48], [-1.81, -1.05, 15.92], [-1.81, 7.33, 18.93], [-3.63, 6.29, 20.37], [-1.81, -1.05, 21.8], [-1.78, 7.32, 24.71], [-3.66, 6.23, 26.01], [-1.82, -1.09, 27.4], [-6.77, -5.32, 40.84], [-3.14, -2.18, 40.76], [-5.86, -2.7, 40.76], [-5.86, 4.65, 40.75], [-4.35, -3.22, 38.58], [-0.71, -0.06, 38.61], [-7.09, 3.6, 38.61], [-7.07, -3.76, 38.61], [-1.93, -1.12, 36.38], [-5.56, -4.27, 36.38], [-1.02, 1.5, 36.38], [-4.65, -1.65, 36.38], [-6.75, -5.3, 34.14], [-3.14, -2.17, 34.17], [-5.86, -2.69, 34.13], [-5.85, 4.64, 34.13], [-4.36, -3.24, 31.93], [-0.7, -0.07, 31.96], [-7.06, 3.6, 31.89], [-7.06, -3.74, 31.88], [-7.38, -2.16, 29.64], [-5.56, -4.25, 29.6], [-0.98, 1.46, 29.75], [-8.28, 2.55, 29.73], [-3.14, 5.16, 40.84], [-6.77, 2.02, 40.76], [-2.23, 7.78, 40.76], [-7.68, -0.59, 40.75], [-7.98, 0.97, 38.58], [-4.34, 4.13, 38.61], [-1.64, 4.64, 38.61], [-3.44, 6.72, 38.61], [-5.56, 3.07, 36.38], [-1.93, 6.21, 36.38], [-4.65, 5.69, 36.38], [-8.28, 2.54, 36.38], [-3.13, 5.15, 34.15], [-6.77, 2.02, 34.12], [-2.22, 7.79, 34.16], [-7.68, -0.6, 34.12], [-7.95, 0.97, 31.9], [-4.35, 4.1, 31.9], [-1.62, 4.62, 31.89], [-3.43, 6.72, 31.97], [-1.92, -1.13, 29.88], [-1.98, 6.17, 29.76], [-4.64, 5.69, 29.77], [-2.83, 3.57, 29.62], [-4.95, -0.08, 40.84], [-1.33, 3.06, 40.76], [-4.04, 2.54, 40.76], [-2.23, 0.45, 40.75], [-2.54, 2.02, 38.58], [-6.15, -1.11, 38.61], [-3.46, -0.6, 38.61], [-5.26, 1.48, 38.61], [-7.37, -2.17, 36.38], [-3.74, 0.97, 36.38], [-6.47, 0.45, 36.38], [-2.84, 3.59, 36.38], [-4.97, -0.07, 34.15], [-1.32, 3.06, 34.12], [-4.05, 2.53, 34.13], [-2.23, 0.45, 34.16], [-2.55, 2.03, 31.9], [-6.17, -1.12, 31.88], [-3.46, -0.6, 31.96], [-5.26, 1.5, 31.88], [-5.55, 3.08, 29.67], [-3.74, 0.95, 29.72], [-6.48, 0.44, 29.53], [-4.63, -1.62, 29.75]], "relaxed_positions_A": [[-3.63, -2.1, 7.16], [-5.45, -3.16, 8.6], [-5.45, -1.06, 10.03], [-3.63, -2.1, 13.04], [-5.44, -3.14, 14.48], [-5.44, -1.05, 15.92], [-3.63, -2.1, 18.93], [-5.44, -3.14, 20.37], [-5.44, -1.05, 21.8], [-3.67, -2.07, 24.77], [-5.47, -3.09, 26.29], [-5.45, -0.98, 27.68], [-5.45, 1.04, 7.16], [-7.27, -0.01, 8.6], [-7.26, 2.09, 10.03], [-5.44, 1.05, 13.04], [-7.26, 0.0, 14.48], [-7.26, 2.1, 15.92], [-5.44, 1.05, 18.93], [-7.26, 0.0, 20.37], [-7.26, 2.1, 21.8], [-5.43, 1.07, 24.73], [-7.23, -0.02, 26.16], [-7.22, 2.11, 27.67], [-1.82, 1.04, 7.16], [-3.64, -0.01, 8.6], [-3.63, 2.09, 10.03], [-1.81, 1.05, 13.04], [-3.63, 0.0, 14.48], [-3.63, 2.1, 15.92], [-1.81, 1.05, 18.93], [-3.63, 0.0, 20.37], [-3.63, 2.1, 21.8], [-1.81, 1.11, 24.79], [-3.65, 0.03, 26.18], [-3.69, 2.16, 27.75], [-3.63, 4.18, 7.16], [-5.45, 3.13, 8.6], [-5.45, 5.23, 10.03], [-3.63, 4.19, 13.04], [-5.44, 3.14, 14.48], [-5.44, 5.24, 15.92], [-3.63, 4.19, 18.93], [-5.44, 3.14, 20.37], [-5.44, 5.24, 21.8], [-3.56, 4.14, 24.75], [-5.45, 3.17, 26.08], [-5.4, 5.2, 27.65], [-7.26, 4.18, 7.16], [-1.82, 9.42, 8.6], [-7.26, -4.2, 10.03], [-7.26, 4.19, 13.04], [0.0, 0.0, 14.48], [-7.26, -4.19, 15.92], [-7.26, 4.19, 18.93], [0.0, 0.0, 20.37], [-7.26, -4.19, 21.8], [-7.24, 4.28, 24.74], [-9.03, 3.18, 26.1], [-7.23, -4.24, 27.73], [-7.26, -2.1, 7.16], [-1.82, 3.13, 8.6], [-1.82, 5.23, 10.03], [-7.26, -2.1, 13.04], [-1.81, 3.14, 14.48], [-1.81, 5.24, 15.92], [-7.26, -2.1, 18.93], [-1.81, 3.14, 20.37], [-1.81, 5.24, 21.8], [-7.26, -2.12, 24.79], [-1.77, 3.16, 26.32], [-1.8, 5.34, 27.64], [-1.82, 7.33, 7.16], [-3.64, 6.27, 8.6], [-1.82, -1.06, 10.03], [-1.81, 7.33, 13.04], [-3.63, 6.29, 14.48], [-1.81, -1.05, 15.92], [-1.81, 7.33, 18.93], [-3.63, 6.29, 20.37], [-1.81, -1.05, 21.8], [-1.78, 7.35, 24.71], [-3.63, 6.26, 26.06], [-1.77, -1.06, 27.46], [-6.78, -5.33, 40.86], [-3.16, -2.19, 40.78], [-5.87, -2.71, 40.78], [-5.88, 4.63, 40.78], [-4.37, -3.23, 38.6], [-0.72, -0.08, 38.64], [-7.1, 3.58, 38.63], [-7.09, -3.77, 38.64], [-1.95, -1.14, 36.4], [-5.58, -4.28, 36.4], [-1.04, 1.48, 36.4], [-4.67, -1.66, 36.4], [-6.76, -5.31, 34.17], [-3.17, -2.19, 34.18], [-5.88, -2.7, 34.14], [-5.88, 4.64, 34.15], [-4.38, -3.25, 31.93], [-0.72, -0.08, 31.98], [-7.08, 3.58, 31.91], [-7.1, -3.74, 31.92], [-7.39, -2.17, 29.68], [-5.58, -4.25, 29.66], [-0.99, 1.46, 29.76], [-8.29, 2.55, 29.72], [-3.15, 5.15, 40.86], [-6.79, 2.0, 40.78], [-2.24, 7.77, 40.78], [-7.69, -0.61, 40.78], [-8.0, 0.96, 38.6], [-4.35, 4.11, 38.64], [-1.66, 4.63, 38.63], [-3.46, 6.7, 38.64], [-5.58, 3.05, 36.4], [-1.95, 6.2, 36.4], [-4.67, 5.67, 36.4], [-8.3, 2.53, 36.4], [-3.15, 5.13, 34.19], [-6.8, 2.0, 34.14], [-2.24, 7.78, 34.17], [-7.7, -0.6, 34.14], [-7.98, 0.97, 31.89], [-4.37, 4.09, 31.94], [-1.63, 4.61, 31.92], [-3.46, 6.7, 32.0], [-1.93, -1.16, 29.95], [-2.02, 6.12, 29.79], [-4.67, 5.66, 29.77], [-2.85, 3.54, 29.68], [-4.97, -0.09, 40.86], [-1.34, 3.05, 40.78], [-4.06, 2.53, 40.78], [-2.25, 0.44, 40.78], [-2.55, 2.01, 38.6], [-6.17, -1.13, 38.64], [-3.47, -0.61, 38.63], [-5.27, 1.46, 38.64], [-7.39, -2.19, 36.4], [-3.76, 0.96, 36.4], [-6.48, 0.43, 36.4], [-2.85, 3.58, 36.4], [-4.99, -0.08, 34.18], [-1.35, 3.03, 34.14], [-4.06, 2.51, 34.14], [-2.25, 0.45, 34.17], [-2.57, 2.01, 31.89], [-6.2, -1.14, 31.91], [-3.48, -0.62, 31.99], [-5.28, 1.49, 31.91], [-5.57, 3.06, 29.73], [-3.76, 0.92, 29.72], [-6.5, 0.44, 29.64], [-4.66, -1.6, 29.75]], "largest_force_eV_per_A": 0.029}, "notes_on_the_results": {"warnings": ["The Fermi level has reached r²SCAN's own conduction band, whose carriers hold it back, so the barriers are less sure. The edges are read just behind the relaxed atoms."]}, "run_times": ["structure search with the learned potential PET-MAD and D3 (156 atoms): 202 s on 16 vCPUs (Intel Xeon).", "r²SCAN+rVV10 potentials and edges of a bulk crystal in our DFT code (3 atoms): 5 s on 16 vCPUs (AMD EPYC).", "HSE06 band edges of a bulk crystal in our DFT code (3 atoms): 8 s on 16 vCPUs (AMD EPYC).", "r²SCAN+rVV10 relaxation of a slab in our DFT code, 3 runs (72 to 156 atoms): 29 to 1,037 s each on 16 vCPUs (AMD EPYC, Intel Xeon).", "r²SCAN+rVV10 single point of a slab in our DFT code (156 atoms): 402 s on 60 vCPUs (AMD EPYC).", "r²SCAN+rVV10 single point of a slab in our DFT code, 2 runs (72 to 84 atoms): 83 to 191 s each on 16 vCPUs (AMD EPYC, Intel Xeon)."]}